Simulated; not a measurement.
{"series": "The size of Ag on a site of Al in crystals with a gap, at the charge 0", "what_changes": "the host", "about": "These values are gathered from the members' own records, and the series may have further members that aren't given here. A pair of members is compared in the methods that have both. The methods disagree on it if two put it in opposite orders, each by more than any stated margin, and it's otherwise too close to tell if one is within that margin. Signs are counted likewise. A percentage is null where the mean size is within the margin. Agreement between methods doesn't show that they're right.", "quantities": [{"quantity": "the relaxation volume, in Å³", "methods_and_checks": ["Plane-wave PAW DFT, from supercells' stresses, with each method on its own lattice. Against measurements, and as a share of their mean size, HSE06 missed the volumes of 12 dopants in Si, Ge, GaAs and diamond by 20% on average, the pressure shifts of 16 levels in Si, Ge, GaAs and InP by 19%, and the traceless dipoles of 6 defects in Si and diamond by 26%, with every clear sign right. Most of those levels' shifts are largely the band's own. No other host was checked, and so no oxide or nitride."], "members": [{"member": "wurtzite AlN", "HSE06": 8.7, "DD-r²SCAN": 8.8, "r²SCAN": 8.8}, {"member": "α-Al2O3", "HSE06": 9.1, "DD-r²SCAN": 8.8, "r²SCAN": 9.5}], "agreement": {"margin": 0.7, "all methods": {"on_each_member's_sign": {"agree": 2, "disagree": 0}, "on_each_pair's_order": {"agree": 0, "disagree": 0, "too_close_to_tell": 1}}, "DD-r²SCAN against HSE06": {"on_each_member's_sign": {"agree": 2, "disagree": 0}, "on_each_pair's_order": {"agree": 0, "disagree": 0, "too_close_to_tell": 1}, "mean_difference": -0.1, "mean_absolute_difference_as_percent_of_the_mean_size": 2.2, "mean_absolute_difference_in_changes_between_members_as_percent_of_their_mean_size": null}, "r²SCAN against HSE06": {"on_each_member's_sign": {"agree": 2, "disagree": 0}, "on_each_pair's_order": {"agree": 0, "disagree": 0, "too_close_to_tell": 1}, "mean_difference": 0.25, "mean_absolute_difference_as_percent_of_the_mean_size": 2.8, "mean_absolute_difference_in_changes_between_members_as_percent_of_their_mean_size": null}}}]}